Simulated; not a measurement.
{"material": "R-3m Ba₃V₂O₈(01-12) on Aem2 Bi₂TeO₅(100)", "family": "junctions of semiconductors and insulators", "design": {"substrate": "Bi2TeO5", "film": "Ba3V2O8", "fit": 1}, "method": "One abrupt interface between two stoichiometric slabs in vacuum, at 0 K, with the film strained to the substrate. Indices are on the axes of each space group's standard setting. Each crystal was relaxed beforehand in r²SCAN+rVV10 in VASP. The learned potential PET-MAD ranked its faces and endings, and with D3 chose the arrangement, and but for magnetic metals and some other magnets set the film's thinning and inner displacements and each slab's far face, which DFT holds as they are. r²SCAN+rVV10 in our DFT code (PAW, 480 eV, dipole correction) relaxed up to 6 Å on each side of the interface, and the same atoms of each slab alone, for up to three pairs of endings. The values are those of the pair with the highest work of separation less the cost of its two cuts, which is the potential's less what the bare slabs gain in DFT. Band edges are those of the unstrained bulk crystals in HSE06, plus any spin–orbit shift from r²SCAN in VASP, lined up by the atoms' potentials in each slab's middle, and followed to the interface along any field there.", "check_against_measurements": {"summary": "The valence offsets were compared with published measurements on 103 pairs, whatever face was measured, and the conduction offsets on 40, many of them derived from measured gaps. They were 0.91 and 0.93 eV off (root mean square). Half of the valence offsets were within 0.38 eV, but 19 missed by over 1 eV, and the worst by 3.9 eV. Sorted afterwards, those with a face that is said to be made neutral by a partly filled plane, or with a warning of a field, did no better than predicting no change, and those with a gap of over 6 eV were about 1.2 eV off. The work and the dipole are unchecked. About a fifth of the library was added after this comparison: most of its magnets, ordered alloys and semimetals, every crystal of over 24 atoms, and those with Pr, Nd or a noble gas.", "properties": {"valence offset": {"bar": "missed, with a mean error in a change of 0.92 eV, against a bar of 0.35 and 1.76 for predicting no change", "least_change_taken_as_resolved": "0.95 eV"}, "conduction offset": {"bar": "missed, with a mean error in a change of 0.70 eV, against a bar of 0.35 and 1.42 for predicting no change", "least_change_taken_as_resolved": "0.95 eV"}}}, "known_limit": "Our DFT code often warns that a k-mesh, which is shifted off Γ, lacks the crystal's symmetry. For 107 bulk crystals with that warning, the HSE06 gaps were within 0.1 eV of VASP's. Its effect on the slabs is untested.", "warnings": ["Only those faces of Bi₂TeO₅ that have small cells were tried, so it may have one of lower energy.", "Nothing tests how far the two crystals would react in time, or whether this interface could be grown. Other faces, endings or oxygen contents can give very different values."], "substrate": {"formula": "Bi2TeO5", "space_group": "Aem2", "lattice_lengths_A": [11.521, 16.439, 5.494], "face": "(100)", "cells_in_the_ending": 1, "outer_planes_before_relaxing": "O₂, BiTe₂ at 0.7 Å, O₂ at 1.6 Å, O₂ at 2.3 Å", "on_the_relaxed_bare_face": "each element's outermost atom lies at a depth of 0.0 Å for O, 0.6 Å for Bi and 0.7 Å for Te", "hse06_gap_eV": 3.09, "r2scan_rvv10_gap_without_spin_orbit_coupling_eV": 2.47, "spin_orbit_coupling_included": true, "bare_ionisation_energy_eV": 6.16, "bare_electron_affinity_eV": 3.07}, "film": {"formula": "Ba3V2O8", "space_group": "R-3m", "lattice_lengths_A": [5.751, 5.751, 21.286], "face": "(01-12)", "cells_in_the_ending": 1, "outer_planes_before_relaxing": "BaO, O at 0.5 Å, V at 1.2 Å, BaO₄ at 2.1 Å", "on_the_relaxed_bare_face": "each element's outermost atom lies at a depth of 0.0 Å for O, 0.5 Å for Ba and 1.2 Å for V", "note": "The lattice lengths are the unstrained crystal's, and the bare levels the strained film's.", "hse06_gap_eV": 5.34, "r2scan_rvv10_gap_without_spin_orbit_coupling_eV": 4.16, "spin_orbit_coupling_included": true, "bare_ionisation_energy_eV": 6.69, "bare_electron_affinity_eV": 1.34}, "fit": "2 cells of Ba₃V₂O₈(01-12) on 2 of Bi₂TeO₅(100), with [2-1-10] along [001], in 90.3 Å² and 232 atoms; the film is strained by +4.9% and −4.5% in the plane and −0.1% along its normal", "values": {"valence_offset_eV": -0.73, "conduction_offset_eV": 1.53, "work_of_separation_J_per_m2": 0.48, "shortest_distance_across_A": 2.51, "interface_dipole_eV": -0.2, "alignment": "straddling (type I), with the lower conduction edge in Bi₂TeO₅ and the higher valence edge in Bi₂TeO₅"}, "standard_errors": {}, "definitions": {"valence_offset_eV": "The film's valence edge less the substrate's.", "conduction_offset_eV": "The film's conduction edge less the substrate's.", "work_of_separation_J_per_m2": "The energy to part the interface into two relaxed slabs, with the film still strained.", "shortest_distance_across_A": "The shortest distance between an atom of the substrate and one of the film.", "interface_dipole_eV": "How far joining raises the film's levels against the substrate's, from where a common vacuum level puts them."}, "search": ["the learned potential PET-MAD, with D3's dispersion, relaxed 32 placings, and has a work of separation of 0.50 J/m² for this one", "Bi₂TeO₅ ends, before relaxing and in one cell of its face, in O₂, BiTe₂ at 0.7 Å, O₂ at 1.6 Å, O₂ at 2.3 Å", "Ba₃V₂O₈ ends, before relaxing and in one cell of its face, in BaO, O at 0.5 Å, V at 1.2 Å, BaO₄ at 2.1 Å"], "other_endings": [], "bonding": "shortest distance across 2.51 Å (O–Bi, the film's atom first); contacts within 1.17 times their covalent radii and 0.7 Å of both atoms' shortest: Ba–O 4.4 per nm² at 2.75–2.83 Å, Ba–Bi 1.1 per nm² at 3.40 Å", "structure": {"cell_A": [[5.494, 0.0, 0.0], [0.0, 16.439, 0.0], [0.0, 0.0, 56.0]], "symbols": "O O Bi Te Te O O O O O Bi Bi Bi O O O O O O Bi Bi Bi O O O O O Te Te Bi O O O O Bi Te Te O O O O O Bi Bi Bi O O O O O O Bi Bi Bi O O O O O Te Te Bi O O O O Bi Te Te O O O O O Bi Bi Bi O O O O O O Bi Bi Bi O O O O O Te Te Bi O O O O Bi Te Te O O O O O Bi Bi Bi O O O O O O Bi Bi Bi O O O O O Te Te Bi O O O Ba O V O O Ba O O V O Ba O O Ba O V O O Ba O O V O Ba O O Ba O V O O Ba O O V O Ba O O Ba O V O O Ba O O V O Ba O O Ba O V O O Ba O O V O Ba O O Ba O V O O Ba O O V O Ba O O Ba O V O O Ba O O V O Ba O O Ba O V O O Ba O O V O Ba O", "substrate_atoms": 128, "positions_from_the_learned_potential_A": [[1.61, 5.81, 7.48], [1.6, 2.39, 7.48], [0.24, 4.11, 8.06], [2.98, 6.9, 8.17], [2.97, 1.32, 8.17], [4.08, 5.64, 9.02], [4.06, 2.6, 9.01], [2.12, 7.55, 9.7], [2.12, 0.67, 9.7], [0.9, 4.1, 10.0], [2.83, 4.11, 11.04], [0.23, 6.83, 11.16], [0.23, 1.39, 11.16], [1.77, 5.58, 12.21], [1.77, 2.64, 12.21], [4.1, 0.0, 12.42], [1.35, 0.0, 12.42], [4.52, 2.64, 12.63], [4.52, 5.58, 12.63], [2.98, 1.4, 13.69], [2.98, 6.82, 13.69], [0.08, 4.11, 13.81], [3.63, 4.11, 14.83], [4.87, 0.73, 15.15], [4.87, 7.49, 15.15], [1.32, 2.61, 15.83], [1.32, 5.61, 15.83], [0.28, 1.31, 16.68], [0.28, 6.91, 16.68], [2.9, 4.11, 16.76], [4.43, 2.39, 17.43], [4.43, 5.83, 17.43], [1.68, 5.83, 18.94], [1.68, 2.39, 18.94], [0.16, 4.11, 19.61], [3.03, 6.91, 19.69], [3.03, 1.31, 19.69], [4.07, 5.61, 20.53], [4.07, 2.61, 20.53], [2.13, 7.49, 21.21], [2.13, 0.73, 21.21], [0.89, 4.11, 21.54], [2.83, 4.11, 22.56], [0.23, 6.82, 22.68], [0.23, 1.4, 22.68], [1.77, 5.58, 23.74], [1.77, 2.64, 23.74], [4.1, 0.0, 23.94], [1.35, 0.0, 23.94], [4.59, 2.61, 24.23], [4.46, 5.51, 24.04], [2.96, 1.43, 25.24], [3.01, 6.74, 25.18], [0.06, 4.14, 25.36], [3.62, 4.09, 26.29], [4.62, 0.58, 26.96], [5.28, 6.99, 26.33], [1.24, 2.5, 27.15], [2.11, 6.17, 27.81], [0.3, 1.29, 28.23], [0.42, 6.95, 28.09], [3.2, 4.18, 28.35], [4.68, 2.54, 29.11], [5.12, 5.27, 28.6], [4.36, 14.03, 7.48], [4.35, 10.61, 7.48], [2.99, 12.33, 8.06], [0.23, 15.12, 8.17], [0.23, 9.54, 8.17], [1.33, 13.85, 9.02], [1.32, 10.82, 9.01], [4.87, 15.77, 9.7], [4.87, 8.89, 9.7], [3.64, 12.32, 10.0], [0.09, 12.33, 11.04], [2.98, 15.05, 11.16], [2.98, 9.61, 11.16], [4.52, 13.8, 12.21], [4.52, 10.86, 12.21], [1.35, 8.22, 12.42], [4.1, 8.22, 12.42], [1.77, 10.86, 12.63], [1.77, 13.8, 12.63], [0.23, 9.62, 13.69], [0.23, 15.04, 13.69], [2.83, 12.33, 13.81], [0.89, 12.33, 14.83], [2.13, 8.95, 15.15], [2.13, 15.7, 15.15], [4.07, 10.83, 15.83], [4.07, 13.83, 15.83], [3.03, 9.53, 16.68], [3.03, 15.13, 16.68], [0.16, 12.33, 16.76], [1.68, 10.61, 17.43], [1.68, 14.05, 17.43], [4.43, 14.05, 18.94], [4.43, 10.61, 18.94], [2.9, 12.33, 19.61], [0.28, 15.13, 19.69], [0.28, 9.53, 19.69], [1.32, 13.83, 20.53], [1.32, 10.83, 20.53], [4.87, 15.7, 21.21], [4.87, 8.95, 21.21], [3.63, 12.33, 21.54], [0.08, 12.33, 22.56], [2.98, 15.04, 22.68], [2.98, 9.62, 22.68], [4.52, 13.8, 23.74], [4.52, 10.86, 23.74], [1.35, 8.22, 23.94], [4.1, 8.22, 23.94], [1.75, 10.81, 24.17], [1.74, 13.81, 24.15], [0.19, 9.58, 25.16], [0.19, 15.07, 25.18], [2.74, 12.33, 25.34], [0.74, 12.29, 26.27], [1.81, 8.89, 27.05], [2.0, 15.82, 26.74], [3.86, 10.77, 27.33], [3.87, 13.84, 27.26], [2.82, 9.63, 28.44], [2.85, 15.11, 28.25], [5.4, 12.38, 28.14], [1.56, 10.84, 29.12], [1.4, 14.03, 28.82], [0.97, 2.17, 48.52], [3.72, 2.93, 48.0], [0.97, 7.66, 47.72], [0.98, 1.04, 47.24], [2.4, 4.63, 46.5], [5.05, 4.63, 46.49], [3.73, 7.04, 46.29], [5.07, 1.3, 46.26], [2.38, 1.3, 46.27], [0.98, 4.86, 45.58], [0.98, 6.42, 44.89], [3.73, 2.99, 44.46], [0.98, 3.65, 44.35], [3.72, 8.17, 43.89], [0.98, 0.62, 43.75], [3.73, 5.38, 43.33], [3.73, 6.95, 42.67], [5.1, 2.36, 42.04], [2.35, 2.36, 42.04], [0.98, 4.75, 41.85], [2.35, 7.15, 41.67], [5.1, 7.15, 41.67], [3.72, 2.56, 41.04], [3.72, 4.12, 40.34], [0.98, 0.71, 39.99], [3.73, 1.37, 39.81], [0.98, 5.93, 39.38], [3.73, 6.59, 39.21], [0.98, 3.18, 38.86], [0.98, 4.73, 38.16], [2.35, 8.36, 37.53], [5.1, 8.36, 37.53], [3.73, 2.54, 37.34], [5.1, 4.93, 37.16], [2.35, 4.93, 37.16], [0.98, 8.57, 36.53], [0.96, 1.91, 35.86], [3.71, 6.68, 35.47], [0.95, 7.35, 35.31], [3.66, 3.67, 34.87], [0.95, 4.29, 34.67], [3.64, 0.87, 34.34], [3.66, 2.44, 33.66], [5.03, 6.21, 32.39], [2.37, 6.06, 33.18], [1.02, 8.51, 32.88], [2.28, 2.67, 32.71], [5.12, 2.66, 32.81], [3.39, 6.26, 31.83], [2.94, 7.72, 31.13], [0.53, 4.16, 31.0], [3.17, 4.94, 30.74], [0.97, 10.39, 48.52], [3.72, 11.15, 48.0], [0.97, 15.88, 47.72], [0.98, 9.26, 47.24], [2.4, 12.85, 46.5], [5.05, 12.85, 46.49], [3.73, 15.26, 46.29], [5.07, 9.52, 46.26], [2.38, 9.52, 46.27], [0.98, 13.08, 45.58], [0.98, 14.64, 44.89], [3.73, 11.21, 44.46], [0.98, 11.87, 44.35], [3.72, 16.39, 43.89], [0.98, 8.84, 43.75], [3.73, 13.6, 43.33], [3.73, 15.17, 42.67], [5.1, 10.58, 42.04], [2.35, 10.58, 42.04], [0.98, 12.97, 41.85], [2.35, 15.37, 41.67], [5.1, 15.37, 41.67], [3.72, 10.78, 41.04], [3.72, 12.34, 40.34], [0.98, 8.93, 39.99], [3.73, 9.59, 39.81], [0.98, 14.15, 39.38], [3.73, 14.81, 39.21], [0.98, 11.4, 38.86], [0.98, 12.95, 38.16], [2.35, 0.15, 37.53], [5.1, 0.14, 37.53], [3.73, 10.76, 37.34], [5.1, 13.15, 37.16], [2.35, 13.15, 37.16], [0.98, 0.35, 36.53], [1.0, 10.14, 35.87], [3.74, 14.89, 35.43], [0.98, 15.56, 35.32], [3.8, 11.86, 34.87], [1.03, 12.5, 34.73], [3.84, 9.05, 34.24], [3.82, 10.65, 33.63], [5.3, 14.18, 32.98], [2.57, 14.46, 32.77], [1.0, 0.3, 32.95], [2.38, 10.88, 32.76], [5.21, 10.92, 32.69], [4.05, 14.58, 31.87], [4.36, 16.14, 31.36], [1.36, 12.63, 31.2], [4.01, 13.48, 30.55]], "relaxed_positions_A": [[1.61, 5.81, 7.48], [1.6, 2.39, 7.48], [0.24, 4.11, 8.06], [2.98, 6.9, 8.17], [2.97, 1.32, 8.17], [4.08, 5.64, 9.02], [4.06, 2.6, 9.01], [2.12, 7.55, 9.7], [2.12, 0.67, 9.7], [0.9, 4.1, 10.0], [2.83, 4.11, 11.04], [0.23, 6.83, 11.16], [0.23, 1.39, 11.16], [1.77, 5.58, 12.21], [1.77, 2.64, 12.21], [4.1, 0.0, 12.42], [1.35, 0.0, 12.42], [4.52, 2.64, 12.63], [4.52, 5.58, 12.63], [2.98, 1.4, 13.69], [2.98, 6.82, 13.69], [0.08, 4.11, 13.81], [3.63, 4.11, 14.83], [4.87, 0.73, 15.15], [4.87, 7.49, 15.15], [1.32, 2.61, 15.83], [1.32, 5.61, 15.83], [0.28, 1.31, 16.68], [0.28, 6.91, 16.68], [2.9, 4.11, 16.76], [4.43, 2.39, 17.43], [4.43, 5.83, 17.43], [1.68, 5.83, 18.94], [1.68, 2.39, 18.94], [0.16, 4.11, 19.61], [3.03, 6.91, 19.69], [3.03, 1.31, 19.69], [4.07, 5.61, 20.53], [4.07, 2.61, 20.53], [2.13, 7.49, 21.21], [2.13, 0.73, 21.21], [0.89, 4.11, 21.54], [2.83, 4.11, 22.56], [0.23, 6.82, 22.68], [0.23, 1.4, 22.68], [1.77, 5.58, 23.74], [1.77, 2.64, 23.74], [4.1, 0.0, 23.94], [1.35, 0.0, 23.94], [4.6, 2.62, 24.22], [4.46, 5.51, 24.04], [2.96, 1.43, 25.23], [3.01, 6.73, 25.17], [0.06, 4.14, 25.37], [3.61, 4.11, 26.27], [4.61, 0.57, 26.98], [5.3, 6.98, 26.32], [1.23, 2.48, 27.1], [2.1, 6.15, 27.82], [0.31, 1.29, 28.22], [0.43, 6.93, 28.07], [3.2, 4.17, 28.33], [4.72, 2.55, 29.1], [5.11, 5.27, 28.56], [4.36, 14.03, 7.48], [4.35, 10.61, 7.48], [2.99, 12.33, 8.06], [0.23, 15.12, 8.17], [0.23, 9.54, 8.17], [1.33, 13.85, 9.02], [1.32, 10.82, 9.01], [4.87, 15.77, 9.7], [4.87, 8.89, 9.7], [3.64, 12.32, 10.0], [0.09, 12.33, 11.04], [2.98, 15.05, 11.16], [2.98, 9.61, 11.16], [4.52, 13.8, 12.21], [4.52, 10.86, 12.21], [1.35, 8.22, 12.42], [4.1, 8.22, 12.42], [1.77, 10.86, 12.63], [1.77, 13.8, 12.63], [0.23, 9.62, 13.69], [0.23, 15.04, 13.69], [2.83, 12.33, 13.81], [0.89, 12.33, 14.83], [2.13, 8.95, 15.15], [2.13, 15.7, 15.15], [4.07, 10.83, 15.83], [4.07, 13.83, 15.83], [3.03, 9.53, 16.68], [3.03, 15.13, 16.68], [0.16, 12.33, 16.76], [1.68, 10.61, 17.43], [1.68, 14.05, 17.43], [4.43, 14.05, 18.94], [4.43, 10.61, 18.94], [2.9, 12.33, 19.61], [0.28, 15.13, 19.69], [0.28, 9.53, 19.69], [1.32, 13.83, 20.53], [1.32, 10.83, 20.53], [4.87, 15.7, 21.21], [4.87, 8.95, 21.21], [3.63, 12.33, 21.54], [0.08, 12.33, 22.56], [2.98, 15.04, 22.68], [2.98, 9.62, 22.68], [4.52, 13.8, 23.74], [4.52, 10.86, 23.74], [1.35, 8.22, 23.94], [4.1, 8.22, 23.94], [1.76, 10.81, 24.18], [1.75, 13.81, 24.14], [0.19, 9.58, 25.17], [0.19, 15.07, 25.18], [2.74, 12.33, 25.34], [0.73, 12.32, 26.24], [1.82, 8.88, 27.07], [2.01, 15.81, 26.73], [3.86, 10.77, 27.31], [3.89, 13.85, 27.27], [2.85, 9.63, 28.44], [2.86, 15.11, 28.24], [5.4, 12.39, 28.12], [1.59, 10.83, 29.11], [1.42, 14.03, 28.8], [0.97, 2.15, 48.52], [3.72, 2.91, 47.99], [0.97, 7.64, 47.72], [0.97, 1.02, 47.24], [2.4, 4.61, 46.49], [5.05, 4.61, 46.48], [3.73, 7.02, 46.28], [5.07, 1.29, 46.25], [2.38, 1.29, 46.26], [0.98, 4.84, 45.58], [0.97, 6.41, 44.88], [3.72, 2.98, 44.45], [0.98, 3.64, 44.34], [3.72, 8.15, 43.88], [0.98, 0.61, 43.74], [3.72, 5.37, 43.32], [3.72, 6.93, 42.66], [5.1, 2.35, 42.03], [2.35, 2.34, 42.03], [0.98, 4.74, 41.84], [2.35, 7.13, 41.66], [5.09, 7.13, 41.66], [3.72, 2.55, 41.03], [3.72, 4.11, 40.34], [0.98, 0.7, 39.99], [3.72, 1.35, 39.8], [0.98, 5.92, 39.38], [3.72, 6.57, 39.2], [0.98, 3.17, 38.86], [0.98, 4.72, 38.16], [2.35, 8.35, 37.52], [5.1, 8.35, 37.52], [3.72, 2.52, 37.33], [5.1, 4.92, 37.15], [2.35, 4.92, 37.15], [0.98, 8.55, 36.52], [0.96, 1.89, 35.84], [3.71, 6.67, 35.45], [0.95, 7.33, 35.31], [3.66, 3.68, 34.86], [0.95, 4.28, 34.68], [3.64, 0.88, 34.35], [3.66, 2.45, 33.65], [5.01, 6.24, 32.4], [2.35, 6.04, 33.17], [1.01, 8.52, 32.9], [2.27, 2.68, 32.7], [5.12, 2.66, 32.8], [3.38, 6.27, 31.82], [2.92, 7.73, 31.13], [0.53, 4.18, 31.0], [3.17, 4.96, 30.71], [0.97, 10.37, 48.52], [3.72, 11.13, 47.99], [0.97, 15.86, 47.72], [0.97, 9.24, 47.24], [2.4, 12.83, 46.49], [5.05, 12.83, 46.48], [3.73, 15.24, 46.28], [5.07, 9.51, 46.25], [2.38, 9.51, 46.26], [0.98, 13.06, 45.58], [0.97, 14.63, 44.88], [3.72, 11.2, 44.45], [0.98, 11.86, 44.34], [3.72, 16.37, 43.88], [0.98, 8.83, 43.74], [3.72, 13.59, 43.32], [3.72, 15.15, 42.66], [5.1, 10.56, 42.03], [2.35, 10.56, 42.03], [0.98, 12.96, 41.84], [2.35, 15.35, 41.66], [5.09, 15.35, 41.66], [3.72, 10.77, 41.03], [3.72, 12.33, 40.34], [0.98, 8.92, 39.99], [3.72, 9.57, 39.8], [0.98, 14.14, 39.38], [3.72, 14.79, 39.2], [0.98, 11.39, 38.86], [0.98, 12.94, 38.16], [2.35, 0.13, 37.52], [5.1, 0.13, 37.52], [3.72, 10.74, 37.33], [5.1, 13.14, 37.15], [2.35, 13.14, 37.15], [0.98, 0.33, 36.52], [1.0, 10.12, 35.85], [3.74, 14.88, 35.41], [0.98, 15.54, 35.31], [3.8, 11.87, 34.86], [1.02, 12.5, 34.73], [3.82, 9.07, 34.26], [3.81, 10.66, 33.62], [5.29, 14.18, 32.97], [2.56, 14.45, 32.77], [1.0, 0.3, 32.95], [2.37, 10.88, 32.75], [5.2, 10.91, 32.68], [4.04, 14.58, 31.87], [4.32, 16.15, 31.37], [1.35, 12.62, 31.19], [4.0, 13.49, 30.53]], "largest_force_eV_per_A": 0.031}, "run_times": ["structure search with the learned potential PET-MAD and D3 (232 atoms): 799 s on 16 vCPUs (AMD EPYC).", "r²SCAN+rVV10 potentials and edges of a bulk crystal in our DFT code, 2 runs (13 to 32 atoms): 6 to 11 s each on 16 vCPUs (AMD EPYC).", "HSE06 band edges of a bulk crystal in our DFT code (32 atoms): 25 s on 60 vCPUs (AMD EPYC).", "HSE06 band edges of a bulk crystal in our DFT code (13 atoms): 21 s on 16 vCPUs (AMD EPYC).", "r²SCAN+rVV10 relaxation of a slab in our DFT code, 3 runs (104 to 232 atoms): 105 to 945 s each on 16 vCPUs (AMD EPYC, Intel Xeon).", "r²SCAN+rVV10 single point of a slab in our DFT code, 3 runs (104 to 232 atoms): 56 to 491 s each on 16 vCPUs (AMD EPYC, Intel Xeon)."]}